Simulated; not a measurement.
{"title": "Ordered monolayers of R–NH₂ (R = octyl) on bare Cu(110)", "method": "Plane-wave PAW DFT in VASP 6.6.1, at 0 K with no vibrations. rev-vdW-DF2 relaxed the structures, and r²SCAN+rVV10, optB88-vdW and BEEF-vdW are single points on those. The three vdW-DFs use VASP's recommended PAW datasets at 500 eV, and r²SCAN+rVV10 harder ones at 600 eV. The single points have real-space projectors, a dipole correction and on a metal a finer mesh of k-points than the relaxations. Smearing is Gaussian, of 0.15 eV on a metal and otherwise 0.03, and energies are extrapolated to none. At each density, rigid molecules with extended chains were packed from random starts, the learned potential PET-MAD-S with D3 relaxed and varied the best of those, and DFT relaxed the lowest few. The free molecule is the lowest of up to four conformers, with its chain extended.", "known_errors": "This kind of calculation missed our marks against measured monolayers, each of which was compared at its measured density, or else at the one with the lowest energy per molecule. For 33 layers the change of work function was off by 0.5 to 0.6 eV (69 to 87%, by the functional), mostly too negative, which is about as poor as guessing one value. Only 8 of those were measured from a clean face, and there rev-vdW-DF2 was off by 0.4 eV (56%). The tilts of 22 were off by 23° (109%), mostly too large. The thicknesses of 13 were off by 18%, and the densities of 18 by 19%, both mostly too small. The energies are unchecked. A second, harder search of 55 random layers found a packing over 0.1 eV lower for 3 of them, by up to 0.3 eV (16%). It moved their changes of work function, which depend strongly on the packing, by about 0.14 eV (12%) on average, and by up to 1.6 eV. Finer k-points moved 16 layers' energies by at most 0.02 eV (0.3% on average). The layer is a perfect crystal with at most three molecules in its cell, on a flat face. So small a cell can space the heads unevenly, which overstates a layer's crowding. A real layer has disordered chains, domains and pinholes, and may rebuild the face, as thiolates do on Cu, Ag and Au by binding adatoms. The search started from the stated form of the head, with acidic protons free to move, so another form may be lower. No barrier to forming the layer, or to its falling apart, was calculated. The energies leave out the entropy that a gas loses on binding, and any solvent, so they don't by themselves say which density forms. ", "face": {"name": "bare Cu(110)", "made": "The slab was cut from the bulk crystal, with 6 atomic layers. The lowest 2 are held at the bulk's places. It keeps the lattice constants of r²SCAN+rVV10, and was relaxed again in each layer's own cell.", "known_error": "This slab is thin: in single points with six more planes, two layers bound about 0.05 eV (2 to 5%) more weakly, and their changes of work function were up to 0.1 eV more negative, which is a third of the smaller."}, "molecule": {"formula": "C₈H₁₉N", "smiles": "NCCCCCCCC", "R": "octyl"}, "equation": "R–NH₂ → RNH₂*", "notation": "* marks what is on the face, and a negative energy is downhill from the clean face and the gas. A tilt is from the face's normal, and the thickness runs from the clean face's highest atom to each molecule's highest, both other than H, and is averaged over the cell's molecules. The change of work function is that of the vacuum level over the face, against that under the slab.", "layers": [{"molecules_per_nm²": 5.58, "area_per_molecule_Å²": 17.9, "molecules_in_the_cell": 1, "k_points": "10×10", "energy_of_the_equation_per_molecule_eV": {"rev-vdW-DF2": -1.3, "r²SCAN+rVV10": -1.45, "optB88-vdW": -1.59, "BEEF-vdW": -0.9}, "energy_per_area_in_rev-vdW-DF2_eV_per_nm²": -7.3, "change_of_work_function_eV": {"rev-vdW-DF2": -2.69, "r²SCAN+rVV10": -2.74, "optB88-vdW": -2.64, "BEEF-vdW": -2.64}, "work_function_of_the_clean_slab_eV": {"rev-vdW-DF2": 4.74, "r²SCAN+rVV10": 4.55, "optB88-vdW": 4.75, "BEEF-vdW": 4.64}, "tilt_of_each_tail_degrees": [4], "thickness_Å": 12.2, "gauche_bonds_within_the_cell's_tails": 0, "each_molecule's_bonds_to_the_face_Å": ["N–Cu 2.10"], "packings_relaxed_with_the_potential": 67, "DFT's_other_packings_above_it_eV_per_molecule": [0.01, 0.04]}, {"molecules_per_nm²": 4.46, "area_per_molecule_Å²": 22.4, "molecules_in_the_cell": 2, "k_points": "4×10", "energy_of_the_equation_per_molecule_eV": {"rev-vdW-DF2": -1.36, "r²SCAN+rVV10": -1.52, "optB88-vdW": -1.64, "BEEF-vdW": -0.93}, "energy_per_area_in_rev-vdW-DF2_eV_per_nm²": -6.1, "change_of_work_function_eV": {"rev-vdW-DF2": -2.56, "r²SCAN+rVV10": -2.61, "optB88-vdW": -2.52, "BEEF-vdW": -2.51}, "work_function_of_the_clean_slab_eV": {"rev-vdW-DF2": 4.72, "r²SCAN+rVV10": 4.55, "optB88-vdW": 4.74, "BEEF-vdW": 4.65}, "tilt_of_each_tail_degrees": [37, 38], "thickness_Å": 10.0, "gauche_bonds_within_the_cell's_tails": 0, "each_molecule's_bonds_to_the_face_Å": ["N–Cu 2.09", "N–Cu 2.14"], "packings_relaxed_with_the_potential": 80, "DFT's_other_packings_above_it_eV_per_molecule": [0.0, 0.01]}, {"molecules_per_nm²": 3.72, "area_per_molecule_Å²": 26.9, "molecules_in_the_cell": 1, "k_points": "7×9", "energy_of_the_equation_per_molecule_eV": {"rev-vdW-DF2": -1.47, "r²SCAN+rVV10": -1.62, "optB88-vdW": -1.73, "BEEF-vdW": -1.06}, "energy_per_area_in_rev-vdW-DF2_eV_per_nm²": -5.5, "change_of_work_function_eV": {"rev-vdW-DF2": -2.09, "r²SCAN+rVV10": -2.11, "optB88-vdW": -2.09, "BEEF-vdW": -2.02}, "work_function_of_the_clean_slab_eV": {"rev-vdW-DF2": 4.73, "r²SCAN+rVV10": 4.55, "optB88-vdW": 4.75, "BEEF-vdW": 4.66}, "tilt_of_each_tail_degrees": [49], "thickness_Å": 8.7, "gauche_bonds_within_the_cell's_tails": 0, "each_molecule's_bonds_to_the_face_Å": ["N–Cu 2.08"], "packings_relaxed_with_the_potential": 73, "DFT's_other_packings_above_it_eV_per_molecule": [0.04, 0.12]}], "between_the_densities": {"molecules_per_nm²_with_the_lowest_energy_per_molecule": {"rev-vdW-DF2": 3.72, "r²SCAN+rVV10": 3.72, "optB88-vdW": 3.72, "BEEF-vdW": 3.72}, "one_density_is_within_0.05_eV_of_the_lowest_in_every_method": true, "energy_of_each_added_molecule_eV": {"from 3.72 to 4.46 per nm²": {"rev-vdW-DF2": -0.8, "r²SCAN+rVV10": -1.0, "optB88-vdW": -1.2, "BEEF-vdW": -0.3}, "from 4.46 to 5.58 per nm²": {"rev-vdW-DF2": -1.1, "r²SCAN+rVV10": -1.2, "optB88-vdW": -1.4, "BEEF-vdW": -0.8}}, "note": "An added molecule's energy is a small difference between two layers, which magnifies their errors several times."}, "structure_of_one_layer": {"molecules_per_nm²": 4.46, "cell_Å": [[-7.552, 7.121, 0.0], [-2.518, -3.56, 0.0], [0.0, 0.0, 36.0]], "atoms_Å": ["Cu -6.29 5.34 1.00 held", "Cu -7.55 3.56 2.26 held", "Cu -6.29 5.33 3.56", "Cu -7.55 3.56 4.80", "Cu -6.29 5.32 6.14", "Cu -2.51 0.00 7.44", "Cu -3.78 1.78 1.00 held", "Cu -5.04 0.00 2.26 held", "Cu -3.78 1.78 3.57", "Cu -5.04 0.00 4.82", "Cu -3.78 1.79 6.18", "Cu -7.59 3.57 7.29", "Cu -6.29 1.78 1.00 held", "Cu -5.04 3.56 2.26 held", "Cu -6.29 1.78 3.57", "Cu -5.04 3.56 4.88", "Cu -6.30 1.79 6.18", "Cu 0.04 -0.01 7.31", "Cu -3.78 -1.78 1.00 held", "Cu -2.52 0.00 2.26 held", "Cu -3.78 -1.77 3.56", "Cu -2.52 0.02 4.88", "Cu -3.77 -1.78 6.16", "Cu -5.04 3.52 7.50", "Cu -1.26 -1.78 1.00 held", "Cu 0.00 0.00 2.26 held", "Cu -1.26 -1.77 3.56", "Cu -0.01 0.01 4.81", "Cu -1.26 -1.76 6.14", "Cu -5.04 0.00 7.31", "N -2.45 -0.04 9.53", "C -1.77 -1.21 10.12", "C -1.90 -1.37 11.63", "C -1.21 -2.63 12.14", "C -1.41 -2.86 13.63", "C -0.74 -4.14 14.14", "C -0.94 -4.39 15.63", "C -0.28 -5.68 16.12", "C -0.45 -5.93 17.61", "H -3.43 0.00 9.82", "H -2.00 0.84 9.83", "H -0.71 -1.15 9.81", "H -2.15 -2.11 9.59", "H -1.48 -0.48 12.14", "H -2.98 -1.40 11.90", "H -0.13 -2.57 11.91", "H -1.59 -3.51 11.57", "H -1.01 -2.00 14.20", "H -2.49 -2.91 13.86", "H -1.14 -5.01 13.57", "H 0.34 -4.10 13.92", "H -2.03 -4.43 15.86", "H -0.54 -3.53 16.21", "H 0.80 -5.64 15.87", "H -0.69 -6.53 15.55", "H -1.52 -5.99 17.89", "H 0.01 -5.12 18.21", "H 0.02 -6.88 17.92", "N -7.87 0.86 9.42", "C -6.71 1.27 10.23", "C -6.03 0.11 10.94", "C -6.72 -0.38 12.22", "C -5.90 -1.43 12.97", "C -6.51 -1.89 14.29", "C -5.65 -2.92 15.03", "C -6.22 -3.33 16.38", "C -5.34 -4.35 17.11", "H -8.59 0.40 9.99", "H -8.31 1.70 9.00", "H -7.00 2.03 10.99", "H -6.00 1.74 9.53", "H -5.92 -0.72 10.22", "H -5.01 0.43 11.22", "H -7.72 -0.79 11.99", "H -6.90 0.49 12.89", "H -5.73 -2.30 12.31", "H -4.89 -1.00 13.17", "H -6.68 -1.02 14.94", "H -7.51 -2.32 14.10", "H -4.63 -2.50 15.17", "H -5.52 -3.82 14.39", "H -7.23 -3.75 16.24", "H -6.35 -2.43 17.01", "H -4.33 -3.94 17.30", "H -5.21 -5.26 16.51", "H -5.77 -4.64 18.08"]}, "run_times": ["rev-vdW-DF2 relaxation of a molecule in VASP, with the learned potential PET-MAD-S choosing the steps, 2 runs (28 atoms): 209 to 240 s each on 32 vCPUs (AMD EPYC, Intel Xeon).", "single points of a molecule in VASP, in rev-vdW-DF2, optB88-vdW, BEEF-vdW (28 atoms): 288 s on 32 vCPUs (AMD EPYC).", "single points of a molecule in VASP, in r²SCAN+rVV10 (28 atoms): 267 s on 32 vCPUs (AMD EPYC).", "search over packings with the learned potential PET-MAD-S and D3, 2 runs (40 to 46 atoms): 197 to 232 s each on 16 vCPUs (AMD EPYC).", "rev-vdW-DF2 relaxation in VASP, with the learned potential PET-MAD-S choosing the steps, 13 runs (12 to 46 atoms): 381 to 1,490 s each on 16 vCPUs (AMD EPYC, Intel Xeon).", "single points in VASP, in rev-vdW-DF2, optB88-vdW, BEEF-vdW, 6 runs (12 to 46 atoms): 1,070 to 2,536 s each on 16 vCPUs (AMD EPYC, Intel Xeon).", "single points in VASP, in r²SCAN+rVV10, 6 runs (12 to 86 atoms): 671 to 3,769 s each on 32 vCPUs (AMD EPYC, Intel Xeon).", "single points in VASP, in rev-vdW-DF2, with spin, 2 runs (40 to 46 atoms): 642 to 664 s each on 16 vCPUs (AMD EPYC).", "search over packings with the learned potential PET-MAD-S and D3 (86 atoms): 384 s on 32 vCPUs (Intel Xeon).", "rev-vdW-DF2 relaxation in VASP, with the learned potential PET-MAD-S choosing the steps, 3 runs (86 atoms): 1,614 to 3,124 s each on 32 vCPUs (AMD EPYC).", "single points in VASP, in rev-vdW-DF2, optB88-vdW, BEEF-vdW, 2 runs (86 atoms): 2,180 to 3,856 s each on 32 vCPUs (AMD EPYC).", "single points in VASP, in rev-vdW-DF2, with spin (86 atoms): 558 s on 32 vCPUs (Intel Xeon)."]}